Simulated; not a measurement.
{"material": "Fd-3m LiGa(100) on R-3m CuRhO₂(01-12)", "family": "metals on semiconductors and insulators", "design": {"substrate": "CuRhO2", "film": "LiGa", "fit": 1}, "method": "One abrupt interface between two stoichiometric slabs in vacuum, at 0 K, with the film strained to the substrate. Indices are on the axes of each space group's standard setting. Each crystal was relaxed beforehand in r²SCAN+rVV10 in VASP. The learned potential PET-MAD ranked its faces and endings, and with D3 chose the arrangement, and but for magnetic metals and some other magnets set the film's thinning and inner displacements and each slab's far face, which DFT holds as they are. r²SCAN+rVV10 in our DFT code (PAW, 480 eV, dipole correction) relaxed up to 6 Å on each side of the interface, and the same atoms of each slab alone, for up to three pairs of endings. The values are those of the pair with the highest work of separation less the cost of its two cuts, which is the potential's less what the bare slabs gain in DFT. Band edges are those of the unstrained bulk crystals in HSE06, plus any spin–orbit shift from r²SCAN in VASP, lined up by the atoms' potentials in each slab's middle, and followed to the interface along any field there.", "check_against_measurements": {"summary": "The barriers were compared with published measurements on 249 pairs, whatever face was measured and with a pair's two barriers related by its measured gap, and were 0.45 eV off for electrons and 0.53 for holes (root mean square), with the largest misses on wide gaps. Their differences between two substrates under one metal beat predicting none, though for electrons only narrowly without the gaps of over 5 eV, but those between two metals on one substrate didn't: they were 0.44 eV off against 0.38, though 70% of those measured at 0.2 eV or more had the right sign. The works were compared with those of 62 pairs, mostly from liquid drops on ceramics or glass and then raised by 28% (the median by which the solid metals' calculated surface energies exceed their liquids' measured surface tensions), and were 0.76 J/m² too high on average, most of all on nitrides, SiC and diamond, and their differences were worse than predicting none (1.04 against 0.54 J/m²). The dipole is unchecked. Where two metals' barriers were calculated to differ by 0.65 eV or more, the measured difference was typically a third of that, so a ranking of metals is the calculation's, and may not hold in real contacts. The 25 electron barriers that were calculated at 0.6 eV or less, with 1.5 eV or more for holes, were 0.5 eV too low on average. About a fifth of the library was added after this comparison: most of its magnets, ordered alloys and semimetals, every crystal of over 24 atoms, and those with Pr, Nd or a noble gas. Eleven electron barriers with those metals, seven of them Cr's, were then 0.77 eV off, or 0.43 without Cr on BN, which was 2.2 eV too low. Three more were stopped unfinished.", "properties": {"electron barrier": {"bar": "missed, with an error in a change of substrate of 0.63 eV, against a bar of 0.40 and 1.31 for predicting no change", "least_change_taken_as_resolved": "0.65 eV"}, "hole barrier": {"bar": "missed, with an error in a change of substrate of 0.80 eV, against a bar of 0.40 and 1.71 for predicting no change", "least_change_taken_as_resolved": "0.8 eV"}}, "failed": {"a barrier's change between two metals on one substrate": "an error of 0.44 eV, against a bar of 0.40 and 0.38 for predicting no change", "work of separation": "an error in a change of 1.04 J/m², against a bar of 0.45 and 0.54 for predicting no change"}}, "known_limit": "Against measurements of liquid metals on crystals with a gap, this method's works of separation did worse than predicting no change. They are those of ideal, clean faces, and can be many times the measured ones, above all on diamond, SiC and nitrides. Our DFT code often warns that a k-mesh, which is shifted off Γ, lacks the crystal's symmetry. For 107 bulk crystals with that warning, the HSE06 gaps were within 0.1 eV of VASP's. Its effect on the slabs is untested.", "warnings": ["Nothing tests how far the two crystals would react in time, or whether this interface could be grown. Other faces, endings or oxygen contents can give very different values."], "substrate": {"formula": "CuRhO2", "space_group": "R-3m", "lattice_lengths_A": [3.072, 3.072, 17.074], "face": "(01-12)", "cells_in_the_ending": 1, "outer_planes_before_relaxing": "O, CuRh at 0.5 Å, O at 1.1 Å, O at 2.5 Å", "on_the_relaxed_bare_face": "each element's outermost atom lies at a depth of 0.0 Å for O, 0.5 Å for Rh and 0.6 Å for Cu", "hse06_gap_eV": 2.29, "r2scan_rvv10_gap_without_spin_orbit_coupling_eV": 1.0, "spin_orbit_coupling_included": true, "bare_ionisation_energy_eV": 5.81, "bare_electron_affinity_eV": 3.52}, "film": {"formula": "LiGa", "space_group": "Fd-3m", "lattice_lengths_A": [6.139, 6.139, 6.139], "face": "(100)", "cells_in_the_ending": 1, "outer_planes_before_relaxing": "LiGa, LiGa at 1.5 Å", "on_the_relaxed_bare_face": "each element's outermost atom lies at a depth of 0.0 Å for Li and 0.5 Å for Ga", "note": "The lattice lengths are the unstrained crystal's, and the bare levels the strained film's.", "bare_work_function_eV": 3.71}, "fit": "2 cells of LiGa(100) on 2 of CuRhO₂(01-12), with [010] along [01-1-1], in 36.6 Å² and 104 atoms; the film is strained by +0.1% and −2.9% in the plane and +1.4% along its normal", "values": {"electron_barrier_eV": 1.17, "hole_barrier_eV": 1.12, "work_of_separation_J_per_m2": 2.03, "shortest_distance_across_A": 1.78, "interface_dipole_eV": -0.97}, "standard_errors": {}, "definitions": {"electron_barrier_eV": "The substrate's conduction edge less the Fermi level.", "hole_barrier_eV": "The Fermi level less the substrate's valence edge.", "work_of_separation_J_per_m2": "The energy to part the interface into two relaxed slabs, with the film still strained.", "shortest_distance_across_A": "The shortest distance between an atom of the substrate and one of the film.", "interface_dipole_eV": "How far joining raises the film's levels against the substrate's, from where a common vacuum level puts them."}, "search": ["the learned potential PET-MAD, with D3's dispersion, relaxed 32 placings, and has a work of separation of 2.17 J/m² for this one", "CuRhO₂ ends, before relaxing and in one cell of its face, in O, CuRh at 0.5 Å, O at 1.1 Å, O at 2.5 Å", "LiGa ends, before relaxing and in one cell of its face, in LiGa, LiGa at 1.5 Å"], "other_endings": [], "bonding": "shortest distance across 1.78 Å (Li–O, the film's atom first); contacts within 1.17 times their covalent radii and 0.7 Å of both atoms' shortest: Li–O 5.5 per nm² at 1.78–2.04 Å, Ga–O 2.7 per nm² at 1.92 Å, Li–Rh 5.5 per nm² at 2.49–2.53 Å, Li–Cu 2.7 per nm² at 2.57 Å, Ga–Rh 5.5 per nm² at 2.60–2.61 Å", "structure": {"cell_A": [[0.0, 5.961, 0.0], [-6.144, 0.0, 0.0], [0.0, 0.0, 48.0]], "symbols": "O Cu Rh O O Cu Rh O O Cu Rh O O Cu Rh O O Cu Rh O O Cu Rh O O Cu Rh O O Cu Rh O O Cu Rh O O Cu Rh O O Cu Rh O O Cu Rh O O Cu Rh O O Cu Rh O O Cu Rh O O Cu Rh O O Cu Rh O O Cu Rh O Li Ga Li Ga Li Ga Li Ga Li Ga Li Ga Li Ga Li Ga Li Ga Li Ga Li Ga Li Ga Li Ga Li Ga Li Ga Li Ga", "substrate_atoms": 72, "positions_from_the_learned_potential_A": [[-3.08, 1.34, 6.83], [-3.08, 5.63, 7.49], [-1.54, 2.52, 7.3], [-3.08, 3.83, 7.82], [-1.54, 2.16, 9.27], [-1.53, 0.38, 9.73], [-3.07, 3.39, 9.82], [-1.54, 4.62, 10.37], [-3.07, 2.96, 11.83], [-3.07, 1.21, 12.37], [-1.54, 4.19, 12.37], [-3.07, 5.43, 12.92], [-1.54, 3.75, 14.37], [-1.54, 2.0, 14.91], [-3.07, 4.98, 14.91], [-1.54, 0.26, 15.46], [-3.07, 4.54, 16.91], [-3.07, 2.8, 17.45], [-1.54, 5.78, 17.45], [-3.07, 1.05, 18.0], [-1.54, 5.33, 19.45], [-1.54, 3.59, 19.99], [-3.07, 0.61, 19.99], [-1.54, 1.84, 20.54], [-0.0, 0.16, 21.99], [-3.07, 4.38, 22.53], [-1.54, 1.4, 22.53], [-3.07, 2.63, 23.08], [-1.54, 0.95, 24.53], [-1.51, 5.16, 25.02], [-3.08, 2.21, 25.05], [-1.51, 3.43, 25.54], [-6.13, 1.61, 27.13], [-3.08, 5.81, 27.23], [-1.58, 2.83, 27.69], [-3.06, 4.16, 28.01], [-0.0, 1.34, 6.83], [-0.0, 5.63, 7.49], [-4.61, 2.52, 7.3], [-0.0, 3.83, 7.82], [-4.61, 2.16, 9.27], [-4.61, 0.38, 9.73], [-0.0, 3.39, 9.82], [-4.61, 4.62, 10.37], [-6.14, 2.96, 11.83], [-6.14, 1.21, 12.37], [-4.61, 4.19, 12.37], [-6.14, 5.43, 12.92], [-4.61, 3.75, 14.37], [-4.61, 2.0, 14.91], [-6.14, 4.98, 14.91], [-4.61, 0.26, 15.46], [-6.14, 4.54, 16.91], [-6.14, 2.8, 17.45], [-4.61, 5.78, 17.45], [-6.14, 1.05, 18.0], [-4.61, 5.33, 19.45], [-4.61, 3.59, 19.99], [-6.14, 0.61, 19.99], [-4.61, 1.84, 20.54], [-3.07, 0.16, 21.99], [-6.14, 4.38, 22.53], [-4.61, 1.4, 22.53], [-6.14, 2.63, 23.08], [-4.6, 0.95, 24.53], [-4.63, 5.15, 25.04], [-6.14, 2.18, 25.08], [-4.63, 3.42, 25.56], [-3.08, 1.68, 26.97], [-6.13, 5.71, 27.32], [-4.56, 2.83, 27.76], [-0.0, 4.07, 28.23], [-1.61, 3.24, 41.17], [-1.61, 0.27, 40.72], [-0.07, 4.74, 39.17], [-3.15, 4.74, 39.2], [-1.61, 0.27, 37.6], [-1.61, 3.25, 37.56], [-3.15, 4.74, 36.01], [-0.08, 4.74, 35.99], [-1.6, 3.25, 34.42], [-1.61, 0.27, 34.42], [-0.03, 4.72, 32.86], [-3.17, 4.71, 32.88], [-1.71, 0.39, 31.39], [-1.63, 3.23, 31.34], [-3.06, 4.81, 29.65], [-0.27, 4.89, 29.94], [-4.68, 0.26, 41.17], [-4.68, 3.25, 40.72], [-3.14, 1.76, 39.17], [-0.07, 1.76, 39.2], [-4.68, 3.25, 37.6], [-4.68, 0.27, 37.56], [-0.08, 1.76, 36.01], [-3.15, 1.76, 35.99], [-4.68, 0.26, 34.45], [-4.69, 3.26, 34.47], [-3.22, 1.8, 32.9], [-0.04, 1.76, 32.86], [-4.71, 3.15, 31.14], [-4.63, 0.27, 31.23], [-0.08, 1.51, 29.15], [-3.05, 1.78, 29.61]], "relaxed_positions_A": [[-3.08, 1.34, 6.83], [-3.08, 5.63, 7.49], [-1.54, 2.52, 7.3], [-3.08, 3.83, 7.82], [-1.54, 2.16, 9.27], [-1.53, 0.38, 9.73], [-3.07, 3.39, 9.82], [-1.54, 4.62, 10.37], [-3.07, 2.96, 11.83], [-3.07, 1.21, 12.37], [-1.54, 4.19, 12.37], [-3.07, 5.43, 12.92], [-1.54, 3.75, 14.37], [-1.54, 2.0, 14.91], [-3.07, 4.98, 14.91], [-1.54, 0.26, 15.46], [-3.07, 4.54, 16.91], [-3.07, 2.8, 17.45], [-1.54, 5.78, 17.45], [-3.07, 1.05, 18.0], [-1.54, 5.33, 19.45], [-1.54, 3.59, 19.99], [-3.07, 0.61, 19.99], [-1.54, 1.84, 20.54], [0.0, 0.16, 21.99], [-3.07, 4.38, 22.53], [-1.54, 1.4, 22.53], [-3.07, 2.63, 23.08], [-1.55, 0.93, 24.52], [-1.51, 5.14, 25.03], [-3.08, 2.19, 25.05], [-1.51, 3.41, 25.57], [-6.14, 1.57, 27.13], [-3.08, 5.78, 27.19], [-1.6, 2.79, 27.68], [-3.07, 4.14, 27.97], [-0.0, 1.34, 6.83], [-0.0, 5.63, 7.49], [-4.61, 2.52, 7.3], [-0.0, 3.83, 7.82], [-4.61, 2.16, 9.27], [-4.61, 0.38, 9.73], [-0.0, 3.39, 9.82], [-4.61, 4.62, 10.37], [-6.14, 2.96, 11.83], [-6.14, 1.21, 12.37], [-4.61, 4.19, 12.37], [-6.14, 5.43, 12.92], [-4.61, 3.75, 14.37], [-4.61, 2.0, 14.91], [-6.14, 4.98, 14.91], [-4.61, 0.26, 15.46], [-6.14, 4.54, 16.91], [-6.14, 2.8, 17.45], [-4.61, 5.78, 17.45], [-6.14, 1.05, 18.0], [-4.61, 5.33, 19.45], [-4.61, 3.59, 19.99], [-6.14, 0.61, 19.99], [-4.61, 1.84, 20.54], [-3.07, 0.16, 21.99], [-6.14, 4.38, 22.53], [-4.61, 1.4, 22.53], [-6.14, 2.63, 23.08], [-4.6, 0.93, 24.52], [-4.64, 5.13, 25.04], [-6.14, 2.16, 25.08], [-4.64, 3.4, 25.59], [-3.09, 1.64, 26.95], [-6.15, 5.69, 27.32], [-4.56, 2.82, 27.75], [-0.01, 4.04, 28.23], [-1.6, 3.27, 41.28], [-1.59, 0.29, 40.83], [-0.06, 4.77, 39.27], [-3.13, 4.77, 39.31], [-1.6, 0.29, 37.71], [-1.6, 3.28, 37.67], [-3.14, 4.77, 36.12], [-0.06, 4.77, 36.1], [-1.59, 3.28, 34.49], [-1.6, 0.29, 34.48], [-0.01, 4.75, 32.87], [-3.16, 4.74, 32.93], [-1.69, 0.41, 31.39], [-1.65, 3.27, 31.38], [-3.08, 4.8, 29.63], [-0.26, 4.87, 29.94], [-4.67, 0.29, 41.28], [-4.67, 3.27, 40.83], [-3.13, 1.79, 39.27], [-0.06, 1.79, 39.31], [-4.67, 3.28, 37.71], [-4.67, 0.3, 37.67], [-0.07, 1.79, 36.12], [-3.13, 1.79, 36.1], [-4.67, 0.28, 34.53], [-4.68, 3.28, 34.52], [-3.21, 1.82, 32.93], [-0.03, 1.78, 32.9], [-4.69, 3.16, 31.16], [-4.62, 0.29, 31.23], [-0.05, 1.51, 29.16], [-3.04, 1.83, 29.63]], "largest_force_eV_per_A": 0.014}, "run_times": ["structure search with the learned potential PET-MAD and D3 (104 atoms): 139 s on 16 vCPUs (AMD EPYC).", "r²SCAN+rVV10 potentials and edges of a bulk crystal in our DFT code (4 atoms): 7 s on 16 vCPUs (AMD EPYC).", "HSE06 band edges of a bulk crystal in our DFT code (4 atoms): 7 s on 16 vCPUs (AMD EPYC).", "r²SCAN+rVV10 relaxation of a slab in our DFT code, 3 runs (32 to 104 atoms): 66 to 507 s each on 16 vCPUs (AMD EPYC, Intel Xeon).", "r²SCAN+rVV10 single point of a slab in our DFT code, 3 runs (32 to 104 atoms): 18 to 306 s each on 16 vCPUs (Intel Xeon)."]}